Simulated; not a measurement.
{"formula": "K3Rh2O6", "space_group": "R-3", "property": "Bader charges", "method": {"name": "r²SCAN, with Bader's analysis of the density", "program": "our DFT code", "known_error": "In our tests on over 100 crystals, our DFT code's and VASP's mean charges of an element differed by 0.01 e in the median, and by about 0.3 e at most, in perchlorates, where our DFT code's match a calculation with all the electrons."}, "notes": ["A Bader charge is not an oxidation state: in a salt it's usually smaller, and in an alloy it also counts how the atoms share the space.", "Our own script averages the atoms' charges, and gives any maximum of the density on a bond between two like atoms of a non-metal or metalloid to those atoms.", "Electrons between the atoms, as in an electride, count as an atom's unless the density has a maximum there.", "The remaining notes are on the crystal's structure and ground state.", "Without a U, r²SCAN can turn an insulating oxide or halide with moments into a metal.", "r²SCAN can give a metal moments that are too large, or that the real one lacks, and can choose the wrong order."], "caution": "The crystal's structure or ground state is in some doubt; see the notes after the results.", "values": {"mean_charges_e": {"K": 0.86, "Rh": 1.63, "O": -0.98}, "mean_basin_volumes_Å3": {"K": 20.0, "Rh": 11.0, "O": 15.4}}, "structure": {"cell": {"a": 10.804, "c": 10.453}, "sites": [["K", "18f", 0.0263, 0.398, 0.3397], ["Rh", "3a", 0, 0, 0], ["Rh", "3b", 0, 0, 0.5], ["Rh", "6c", 0, 0, 0.2495], ["O", "18f", 0.0215, 0.148, 0.3757], ["O", "18f", 0.0305, 0.1512, 0.8754]], "relaxed_in": "r²SCAN", "starting_structure": "a guess, made by putting other elements into another crystal's structure, and relaxing or resizing it with learned potentials"}, "ground_state": {"method": "r²SCAN", "program": "our DFT code", "energy_above_hull_meV_per_atom": 0, "magnetic_order": "ferromagnetic", "kind_of_order_is_decided_in_this_method": false}, "notes_on_the_results": {"notes": ["The remaining notes are on the crystal's structure and ground state.", "The magnetic order is undecided, since an order that lay near or below parallel spins in rougher runs has no final run on this structure.", "A distortion to a lower symmetry shifts atoms by up to 0.03 Å, which is averaged out in the structure that is given.", "The ground state leaves out spin–orbit coupling, which is strong on Rh, and can change or remove the moments, and with them the order and any gap."]}, "run_times": {"this_property": ["Our DFT code, r²SCAN single point with Bader charges (22 atoms, 275 k-points, spin-polarised): 2.4 min on 16 vCPUs (Intel Xeon)."]}}